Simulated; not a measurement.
{"formula": "EuThTe6", "space_group": "Amm2", "property": "magnetic ground state among collinear orders", "method": {"name": "r²SCAN+rVV10", "program": "dft", "known_error": "On compounds whose moments are Eu's in our tests, it told rightly whether a magnet has a net moment or is an antiferromagnet in 40 of 65, gave a net moment to 25 of the 51 antiferromagnets, and gave moments to all 6 that have no magnetic order. Its competing phases and elements may have used any of our builds. Put on one zero, their energies agreed within 0.13 meV per atom in nine of ten, but about one magnetic run in fifty ended in another state."}, "notes": ["The moments are spins alone, and a site's is that within a sphere whose radius is about 0.4 of its atom's shortest bond.", "A label such as Te2 counts that element's sites, in the structure's order.", "The values with spin–orbit coupling rest on a further run, with no atom moved and the spins started along c. All the others leave it out.", "The polarisation is averaged over about 0.1 eV.", "Eu's filled 4f levels lie too high, and can add states of one spin at the Fermi level, so the polarisation may be far too large.", "r²SCAN puts Eu's filled 4f levels too high, which narrows the gap of a compound of divalent Eu or closes it, and its volume can be 5% too small."], "caution": "Some of these results are doubtful; see the notes after them.", "structure": {"cell": {"a": 4.406, "b": 4.408, "c": 25.955}, "sites": [["Eu", "2a", 0, 0, 0], ["Th", "2b", 0.5, 0, 0.3369], ["Te", "2a", 0, 0, 0.2417], ["Te", "2a", 0, 0, 0.5992], ["Te", "2a", 0, 0, 0.8718], ["Te", "2b", 0.5, 0, 0.0998], ["Te", "2b", 0.5, 0, 0.4608], ["Te", "2b", 0.5, 0, 0.7417]], "relaxed_in": "r²SCAN+rVV10", "starting_structure": "a guess, made by putting other elements into another crystal's structure, and relaxing or resizing it with learned potentials"}, "values": {"magnetic_order": "ferromagnetic", "kind_of_order_is_decided_in_this_method": false, "net_moment_μB_per_formula_unit": 6.56, "magnetisation_T": 0.3, "site_moments_μB": {"Eu": 6.69, "Te2": -0.05, "Te4": -0.05, "Te5": -0.07}, "spin_polarisation_at_fermi_level_percent": 64, "with_spin_orbit": {"sizes_of_spin_moments_μB": {"Eu": 6.66}, "net_spin_moment_μB_per_formula_unit": 6.53}, "without_it_on_the_same_k_points": {"sizes_of_spin_moments_μB": {"Eu": 6.69}, "net_spin_moment_μB_per_formula_unit": 6.52}, "list_of_orders": [{"order": "parallel spins", "energy_meV_per_magnetic_atom": 0}, {"order": "spins opposed in none of the Eu–Eu pairs at 4.40 Å, none at 6.23 Å and all at 13.18 Å", "energy_meV_per_magnetic_atom": 0.3}, {"order": "spins opposed in half of the Eu–Eu pairs at 4.40 Å, all at 6.23 Å and half at 13.18 Å", "energy_meV_per_magnetic_atom": 10.1}, {"order": "spins opposed in half of the Eu–Eu pairs at 4.40 Å, all at 6.23 Å and all at 13.18 Å", "energy_meV_per_magnetic_atom": 15.7}]}, "ground_state": {"method": "r²SCAN+rVV10", "program": "dft", "energy_above_hull_meV_per_atom": 0}, "notes_on_the_results": {"notes": ["By their coarse meshes of k-points, the list's energies can be several meV off.", "The magnetic order is undecided, since the lowest states are too close to rank with confidence. One of them has opposed spins and no net moment, and the values are for another. The pairs that Te bridges at over 140° are Eu–Te–Eu at 6.23 Å (144°).", "This is the lowest state found from seven collinear starts. The list's distances and energies, per Eu, are from rougher runs with fewer k-points, on the structure relaxed from parallel spins. With the two compared states relaxed and with the full k-points, the best other state lies 0.1 meV per Eu higher. The list leaves out further states, from +15.7 up.", "r²SCAN+rVV10 can choose the wrong magnetic order in a metal."]}}